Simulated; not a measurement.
{"material": "amorphous Si₄₉Al₃₉Mg₁₂ oxide", "family": "silicate, aluminate and oxynitride glasses", "design": {"Al": 39, "Mg": 12, "Sr": 0, "La": 0, "Y": 0, "Sc": 0, "Ta": 0, "Ti": 0, "nitrogen": 0}, "nominal_atomic_percent": {"Si": 18.25, "Al": 14.53, "Mg": 4.47, "O": 62.76}, "method": "One small cell of this glass, which a learned potential quenched from the melt. r²SCAN in the DFT code relaxed the atoms without spin, in a cell whose volume the potential had set, and HSE06 was run on the result. A gap lies between a cell's highest filled and lowest empty levels at Γ, so tail and defect states count. The formation energy is from the elements' crystals and O₂ and N₂ molecules, with no correction. The quench is many orders of magnitude faster than any real melt's, and the glass has no hydrogen or pores, so a deposited film may be denser or lighter. This composition may crystallise or unmix when it is really melted.", "check_against_measurements": "None of these values has been checked against measurements.", "atoms_in_the_cell": {"Al": 12, "Mg": 4, "O": 52, "Si": 15}, "shows_crystalline_order": false, "formation_energy_ev_per_atom": -3.004, "r2scan_gap_ev": 4.888, "hse06_gap_ev": 5.986, "relaxation": {"converged": true, "steps": 9, "energy_change_ev": -0.094, "largest_force_left_ev_per_angstrom": 0.014}, "structure_from_the_learned_potential": {"cubic_cell_side_angstrom": 10.367, "positions_angstrom": {"Al": [[5.123, 6.982, 0.018], [1.71, 7.015, 6.321], [6.923, 9.711, 6.184], [0.294, 9.871, 9.395], [9.69, 7.313, 10.292], [7.357, 2.298, 10.355], [8.816, 1.734, 5.089], [10.056, 1.962, 8.285], [4.94, 1.003, 8.01], [5.981, 2.112, 5.556], [7.703, 3.043, 7.41], [3.946, 1.757, 0.802]], "Mg": [[7.345, 9.429, 9.15], [4.369, 6.073, 7.238], [10.049, 5.236, 8.262], [4.615, 3.833, 9.546]], "O": [[6.612, 3.873, 9.68], [4.446, 2.176, 4.83], [1.741, 8.985, 9.555], [3.779, 5.088, 3.118], [1.116, 5.376, 6.804], [9.202, 2.319, 6.684], [3.414, 6.976, 10.144], [8.024, 5.68, 4.955], [5.472, 5.729, 1.154], [8.411, 2.208, 8.948], [10.257, 7.715, 1.484], [6.872, 0.549, 0.181], [6.271, 8.611, 5.062], [10.035, 0.254, 5.046], [0.159, 0.243, 7.729], [7.147, 3.423, 5.563], [4.479, 0.227, 1.348], [2.132, 6.931, 2.658], [7.471, 7.263, 3.044], [4.724, 7.561, 3.243], [9.214, 2.699, 3.76], [8.094, 4.753, 7.814], [0.612, 8.37, 6.327], [6.205, 4.401, 3.407], [6.459, 9.497, 2.544], [3.348, 4.452, 8.083], [0.423, 0.844, 2.448], [10.337, 3.193, 1.393], [2.144, 0.904, 4.577], [0.757, 3.411, 8.334], [2.94, 6.763, 5.124], [10.062, 6.935, 3.924], [8.911, 5.051, 2.512], [1.132, 9.042, 3.553], [0.728, 6.626, 9.358], [2.298, 2.033, 1.026], [7.792, 2.801, 1.548], [8.504, 9.291, 6.784], [4.461, 1.838, 9.477], [3.601, 0.852, 6.889], [7.226, 0.871, 5.26], [6.052, 2.243, 7.348], [5.931, 8.564, 0.115], [5.479, 5.471, 5.84], [2.78, 7.297, 7.711], [6.063, 9.989, 7.722], [0.219, 1.131, 10.083], [4.694, 3.3, 1.309], [9.216, 8.879, 9.593], [8.462, 6.102, 9.864], [5.882, 6.198, 8.884], [2.211, 2.994, 6.128]], "Si": [[6.616, 4.859, 4.94], [3.424, 6.605, 3.591], [5.895, 9.915, 1.096], [7.251, 5.292, 9.129], [3.107, 1.719, 5.619], [1.949, 4.031, 7.342], [0.752, 1.805, 1.15], [5.066, 4.603, 2.243], [2.19, 7.471, 9.243], [8.629, 6.242, 3.567], [6.216, 8.209, 3.52], [0.71, 7.645, 2.845], [9.017, 3.43, 2.352], [0.906, 0.215, 3.843], [10.03, 9.627, 6.468]]}}, "structure_relaxed_by_dft": {"cubic_cell_side_angstrom": 10.367, "positions_angstrom": {"Al": [[5.121, 6.981, 0.032], [1.718, 7.021, 6.333], [6.927, 9.7, 6.183], [0.308, 9.864, 9.387], [9.692, 7.312, 10.292], [7.324, 2.299, 0.017], [8.739, 1.817, 5.081], [10.036, 1.948, 8.299], [4.944, 1.018, 8.008], [5.949, 2.106, 5.522], [7.679, 3.012, 7.429], [3.964, 1.753, 0.816]], "Mg": [[7.346, 9.476, 9.201], [4.339, 6.047, 7.154], [10.035, 5.229, 8.279], [4.578, 3.839, 9.529]], "O": [[6.593, 3.869, 9.69], [4.421, 2.212, 4.792], [1.756, 8.987, 9.564], [3.786, 5.075, 3.125], [1.094, 5.388, 6.816], [9.177, 2.305, 6.703], [3.409, 6.978, 10.176], [8.053, 5.658, 4.944], [5.487, 5.725, 1.157], [8.373, 2.172, 8.962], [10.282, 7.738, 1.47], [6.855, 0.549, 0.239], [6.288, 8.549, 5.098], [10.022, 0.294, 5.033], [0.17, 0.248, 7.726], [7.213, 3.341, 5.482], [4.45, 0.208, 1.365], [2.133, 6.942, 2.711], [7.453, 7.238, 3.038], [4.73, 7.523, 3.28], [9.268, 2.716, 3.742], [8.073, 4.724, 7.82], [0.63, 8.391, 6.323], [6.234, 4.439, 3.396], [6.426, 9.491, 2.597], [3.321, 4.455, 8.063], [0.478, 0.884, 2.414], [10.34, 3.22, 1.35], [2.15, 0.905, 4.574], [0.729, 3.412, 8.329], [2.99, 6.69, 5.181], [10.051, 6.951, 3.905], [8.92, 5.068, 2.481], [1.104, 9.073, 3.543], [0.724, 6.628, 9.353], [2.31, 2.093, 0.934], [7.803, 2.804, 1.561], [8.518, 9.297, 6.764], [4.5, 1.842, 9.488], [3.627, 0.875, 6.867], [7.184, 0.85, 5.24], [6.021, 2.278, 7.31], [5.93, 8.569, 0.149], [5.544, 5.351, 5.887], [2.787, 7.286, 7.726], [6.084, 10.009, 7.739], [0.208, 1.13, 10.077], [4.728, 3.288, 1.332], [9.221, 8.878, 9.588], [8.47, 6.092, 9.843], [5.881, 6.207, 8.887], [2.188, 2.991, 6.127]], "Si": [[6.666, 4.814, 4.936], [3.429, 6.576, 3.618], [5.874, 9.911, 1.14], [7.236, 5.284, 9.132], [3.103, 1.737, 5.606], [1.921, 4.032, 7.335], [0.775, 1.843, 1.116], [5.075, 4.606, 2.249], [2.194, 7.466, 9.253], [8.628, 6.242, 3.556], [6.209, 8.181, 3.546], [0.706, 7.667, 2.847], [9.041, 3.451, 2.332], [0.894, 0.25, 3.832], [10.04, 9.652, 6.444]]}}, "run_times": ["a learned potential's quench at 7 K/ps in LAMMPS, 4 melts to a run, 4 runs (400 atoms): 3,449 to 3,938 s each on 4 vCPUs (AMD EPYC, Intel Xeon).", "a learned potential's quench of 6 small cells in LAMMPS (81 atoms): 231 s on 4 vCPUs (AMD EPYC).", "r²SCAN relaxation, 6 runs (81 to 83 atoms): 34 to 61 s each on 16 vCPUs (Intel Xeon).", "r²SCAN single point, 6 runs (81 to 83 atoms): 4 to 12 s each on 16 vCPUs (AMD EPYC, Intel Xeon).", "HSE06 single point, 6 runs (81 to 83 atoms): 19 to 43 s each on 16 vCPUs (Intel Xeon)."]}